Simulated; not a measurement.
{"material": "Cmcm CaAg(001) on Pbca PdSe₂(001)", "family": "metals on semiconductors and insulators", "design": {"substrate": "PdSe2", "film": "CaAg", "fit": 1}, "method": "Our DFT code. r²SCAN+rVV10 with PAW at 480 eV and a dipole correction, on two stoichiometric slabs that meet at one interface, in vacuum. A metal's slab is about 12 Å thick, and another's about 18 to 22 Å, or less in the densest crystals. The learned potential PET-MAD, with D3, thins the strained film, relaxes each slab's far face, and searches the placings of a few stored endings. It moves a magnetic metal, and some other magnets, only as a whole, and those thin as a usual metal does. For up to three pairs of endings, DFT then relaxes up to 6 Å on each side of the interface, with the rest of the film rigid, and the same atoms of each slab alone. The values are those of the pair with the highest work of separation less the cost of its two cuts, which is the potential's less what the bare slabs gain in DFT. Band edges are the unstrained bulk crystals' in HSE06, plus spin–orbit shifts from r²SCAN in VASP where an element is as heavy as Cu (in a magnet, only with Se, Br, Te or I). They are lined up by the atoms' potentials in each slab's middle, and followed to the interface along any field there. Where a metal's carriers enter r²SCAN's own bands, they are read just behind the relaxed atoms. The crystals were relaxed once beforehand in VASP's r²SCAN+rVV10, and PET-MAD ranked their faces.", "check_against_measurements": {"summary": "The barriers were compared with published measurements on 249 pairs, whatever face was measured and with a pair's two barriers related by its measured gap, and were 0.45 eV off for electrons and 0.53 for holes (root mean square), with the largest misses on wide gaps. Their differences between two substrates under one metal beat predicting none, though for electrons only narrowly without the gaps of over 5 eV, but those between two metals on one substrate didn't: they were 0.44 eV off against 0.38, though 70% of those measured at 0.2 eV or more had the right sign. The works were compared with those of 62 pairs, mostly from liquid drops on ceramics or glass and then raised by 28% (the median by which the solid metals' calculated surface energies exceed their liquids' measured surface tensions), and were 0.76 J/m² too high on average, most of all on nitrides, SiC and diamond, and their differences were worse than predicting none (1.04 against 0.54 J/m²). The dipole is unchecked. Where two metals' barriers were calculated to differ by 0.65 eV or more, the measured difference was typically a third of that, so a ranking of metals is the calculation's, and may not hold in real contacts. The 25 electron barriers that were calculated at 0.6 eV or less, with 1.5 eV or more for holes, were 0.5 eV too low on average. About a fifth of the library was added after this comparison: most of its magnets, ordered alloys and semimetals, every crystal of over 24 atoms, and those with Pr, Nd or a noble gas. Eleven electron barriers with those metals, seven of them Cr's, were then 0.77 eV off, or 0.43 without Cr on BN, which was 2.2 eV too low. Three more were stopped unfinished.", "properties": {"electron barrier": {"bar": "missed, with an error in a change of substrate of 0.63 eV, against a bar of 0.40 and 1.31 for predicting no change", "least_change_taken_as_resolved": "0.65 eV"}, "hole barrier": {"bar": "missed, with an error in a change of substrate of 0.80 eV, against a bar of 0.40 and 1.71 for predicting no change", "least_change_taken_as_resolved": "0.8 eV"}}, "failed": {"a barrier's change between two metals on one substrate": "an error of 0.44 eV, against a bar of 0.40 and 0.38 for predicting no change", "work of separation": "an error in a change of 1.04 J/m², against a bar of 0.45 and 0.54 for predicting no change"}}, "known_limit": "Against measurements of liquid metals on crystals with a gap, this method's works of separation did worse than predicting no change. They are those of ideal, clean faces, and can be many times the measured ones, above all on diamond, SiC and nitrides.", "no_result": "In the learned potential PET-MAD the two crystals' atoms mix at once, so the search found no abrupt interface.", "run_times": ["r²SCAN+rVV10 potentials and edges of a bulk crystal in our DFT code (12 atoms): 7 s on 16 vCPUs (AMD EPYC).", "HSE06 band edges of a bulk crystal in our DFT code (12 atoms): 19 s on 16 vCPUs (AMD EPYC)."]}